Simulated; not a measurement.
{"formula": "La3Zn2Ga3", "space_group": "Cmcm", "property": "Bader charges", "method": {"name": "r²SCAN, with Bader's analysis of the density", "program": "our DFT code", "known_error": "In our tests on over 100 crystals, our DFT code's and VASP's mean charges of an element differed by 0.01 e in the median, and by about 0.3 e at most, in perchlorates, where our DFT code's match a calculation with all the electrons."}, "notes": ["Sites are numbered by element in the order of the structure's list, and are given only where an element's atoms differ by 0.05 e or more.", "A Bader charge is not an oxidation state: in a salt it's usually smaller, and in an alloy it also counts how the atoms share the space.", "Our own script averages the atoms' charges, and gives any maximum of the density on a bond between two like atoms of a non-metal or metalloid to those atoms.", "Electrons between the atoms, as in an electride, count as an atom's unless the density has a maximum there."], "values": {"mean_charges_e": {"La": 1.31, "Zn": -0.52, "Ga": -0.96}, "charges_of_unlike_sites_e": {"La1": 1.26, "La2": 1.33, "Ga1": -1.32, "Ga2": -0.78}, "mean_basin_volumes_Å3": {"La": 24.8, "Zn": 20.2, "Ga": 25.2}}, "structure": {"cell": {"a": 4.639, "b": 10.796, "c": 15.224}, "sites": [["La", "4c", 0, 0.1128, 0.25], ["La", "8f", 0, 0.3905, 0.1051], ["Zn", "8f", 0, 0.3055, 0.5982], ["Ga", "4c", 0, 0.816, 0.25], ["Ga", "8f", 0, 0.1096, 0.0367]], "relaxed_in": "r²SCAN", "starting_structure": "a guess, made by putting other elements into a known structure and scaling its cell"}, "ground_state": {"method": "r²SCAN", "program": "our DFT code", "energy_above_hull_meV_per_atom": 17, "magnetic_order": "none"}, "run_times": {"this_property": ["Our DFT code, r²SCAN single point with Bader charges (16 atoms, 288 k-points): 32 s on 16 vCPUs (Intel Xeon)."]}}